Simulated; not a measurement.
{"formula": "YNb3S6", "space_group": "P6_3/mcm", "property": "band gap", "method": {"name": "HSE06, without phonons or spin–orbit coupling, but for the values that name the coupling", "program": "dft"}, "values": {"band_gap_eV": 0.85, "gap_type": "indirect", "valence_top_at": "Γ", "conduction_bottom_at": "M", "least_direct_gap_eV": 1.43, "least_direct_gap_at": "Γ", "band_gap_with_spin_orbit_eV": 0.85}, "structure": {"cell": {"a": 5.821, "c": 13.78}, "sites": [["Y", "2b", 0, 0, 0], ["Nb", "2a", 0, 0, 0.25], ["Nb", "4c", "1/3", "2/3", 0.25], ["S", "12k", 0.3374, 0, 0.136]], "relaxed_in": "r²SCAN", "starting_structure": "a guess, made by putting other elements into another crystal's structure, and relaxing or resizing it with learned potentials"}, "ground_state": {"method": "r²SCAN", "program": "dft", "energy_above_hull_meV_per_atom": 0, "band_gap_eV": 0.52, "magnetic_order": "none"}, "notes_on_the_results": {"notes": ["Spin–orbit coupling doesn't change the gap in r²SCAN on this structure, and so is taken not to change HSE06's."], "on_the_method": {"known_error": "In our tests on 27 semiconductors to which it gave under 1 eV, HSE06 missed the measured gap by 0.2 eV on average."}}, "run_times": {"this_property": ["HSE06 single point with band energies (20 atoms, 50 k-points, bands at 3 k-points): 45 s on 16 vCPUs (AMD EPYC).", "HSE06 single point (20 atoms, 50 k-points): 68 s on 16 vCPUs (AMD EPYC).", "r²SCAN+SOC single point with band energies (20 atoms, 50 k-points, with a search for the band edges over many further k-points): 17 s on 16 vCPUs (AMD EPYC).", "Together these used 35 vCPU-minutes.", "Of these, the runs added for a study of the band edges with spin–orbit coupling (methods run: r²SCAN+SOC) used 4.5 vCPU-minutes.", "A calculation may also rest on runs that weren't added for it."]}}